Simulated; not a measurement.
{"interface": "coincidence interface of Pnma NiSi(010) with two sheets of graphene", "series": ["Clean interfaces of Pnma NiSi(010) with liners and caps", "Clean interfaces of conductors with two sheets of graphene"], "method": "Plane-wave PAW r²SCAN+rVV10 in our DFT code, at 0 K, with a smooth cutoff centred on 480 eV. The cell is a superlattice of 214 atoms and 113 Å², with no vacuum. The wire, NiSi, has its own lattice, and its partner is strained to fit. The atoms and the period were relaxed with 3×2 k-points in the plane and 0.25 eV of Gaussian smearing. The works are from single points with 6×3 k-points and 0.2 eV, extrapolated to no smearing, each with a search for lower electronic states, magnetic ones included. The superlattice's k-points are staggered along z on purpose, for which our DFT code can warn of an asymmetric mesh. A parted cell has 13 Å of vacuum and a dipole correction, and was shaken and relaxed, with the atoms at the superlattice's second interface held. No reconstruction of a bare face was searched for. r²SCAN, rev-vdW-DF2 and RPBE+D4 are single points on those structures, scaled to their own volumes of NiSi.", "search": "The learned potentials PET-MAD-XS and PET-MAD proposed forms of a slab, in three independent searches. They made 112 relaxations and 176 short anneals, over translations of one crystal and over the number of NiSi formula units at the interface. DFT's low forms then had 24 anneals of 20 ps on another learned potential. The orientation and the partner's termination were chosen, and not searched. The interface was kept sharp, so mixing and reaction weren't tried. The wire's termination was chosen too, and it kept its formula, though a real interface may be richer in one of its elements. r²SCAN+rVV10 relaxed 31 of the forms. The lowest (on the finer mesh, where several were close), or a more symmetric one within 0.03 eV of it, was closed into the superlattice, whose second interface is as cut. That was relaxed again when shaken. Nothing there was over 0.05 eV lower.", "known_errors": "On the same structures of nine interfaces with small repeats and no magnetic metal, two of them with compound wires, VASP's r²SCAN (with rVV10 for one), on other k-points, gave works of separation within 0.05 J/m², and within 1.4%, of our DFT code's. In 12 interfaces with elemental wires that were drawn at random, and in five on SiO2, further anneals of twice the length, from another seed, found no form over 0.05 eV lower. No conductor's thickness was tested. A real liner is often amorphous, off its formula, oxidised or mixed with the wire, and a small cell has no widely spaced misfit dislocations.", "lab_check": "This sort missed its lab check, of works of adhesion. Differences between pairs were off by 1.35 J/m², or 143% of their measured size. Ours was the weakest of the one to three interfaces that we calculated for a pair. Those are at 0 K, and their bare faces can be far more reactive than real ones, while most measurements were made hot.", "doubts": ["Some of these results are doubtful; see the notes after them."], "works": {"about": "The work of adhesion parts the two materials, and leaves a perfect face of NiSi, for which any atoms come from or go to its bulk. Where the interface had moved the partner's atoms far, its face was also relaxed as cut, and the lower one counts. The work of separation leaves each face with the atoms that it had at the interface, in the nearest minimum, which needn't be their lowest. The last work parts the wire itself, and leaves its 18 nearest atoms in the cell on the partner, in the nearest minimum.", "work_of_adhesion_J_m2": {"r²SCAN+rVV10": 0.42, "r²SCAN": 0.09, "rev-vdW-DF2": 0.33, "RPBE+D4": 0.42}, "work_of_separation_J_m2": {"r²SCAN+rVV10": 0.41, "r²SCAN": 0.08, "rev-vdW-DF2": 0.35, "RPBE+D4": 0.44}, "work_of_parting_within_the_wire_J_m2": {"r²SCAN+rVV10": 3.27, "r²SCAN": 2.81, "rev-vdW-DF2": 2.94, "RPBE+D4": 3.9}, "weaker_cut_by_the_works_of_separation_and_of_parting": {"between the materials": ["r²SCAN+rVV10", "r²SCAN", "rev-vdW-DF2", "RPBE+D4"]}}, "r²SCAN+rVV10": {"surface_cells_of_wire_and_partner": [4, 21], "angle_between_their_shortest_lattice_vectors_deg": 12.6, "wire_strain_percent": 0, "partner_principal_strains_percent": [2.4, 1.0], "wire_thickness_A": 15.1, "partner_thickness_A": 6.9, "wire_atoms_in_a_full_layer": 16, "wire_atoms_added_at_the_interface": 2, "wires_outer_layers": [{"atoms": 18, "spacing_from_the_partners_first_layer_A": 3.51}], "pairs_across_the_interface": {"Ni-C": {"shortest_A": 3.1}, "Si-C": {"shortest_A": 3.19}}, "layers": {"the wire's first layer": {"Ni": {"atoms": 9, "bader_charge_e": -0.45, "range_of_heights_A": 0.57}, "Si": {"atoms": 9, "bader_charge_e": 0.37, "range_of_heights_A": 0.45}}, "the partner's first layer": {"C": {"atoms": 42, "bader_charge_e": 0.0, "range_of_heights_A": 0.09}}, "the wire's middle": {"Ni": {"atoms": 16, "bader_charge_e": -0.54}, "Si": {"atoms": 16, "bader_charge_e": 0.55}}}, "work_functions_of_the_bare_faces_eV": {"wire": 4.92}, "with_more_or_fewer_of_the_wires_atoms": {"about": "These are on the relaxations' mesh, with atoms taken from or given to bulk NiSi. The search's slabs have only about 8 Å of the wire, with a free face, and could slide and rebuild.", "lowest_slab_found_by_atoms_added_eV": {"-4": 1.3, "-2": 0.71, "0": 0.27, "+2": 0.0, "+4": 0.1, "+6": 0.35, "+8": 0.8, "+12": 1.72}}}, "structure": {"about": "The superlattice's repeat, relaxed in r²SCAN+rVV10, in Å. The interface is at z = 10.98, with the wire below it, and x is the wire's [100].", "cell": [[5.098, 5.557, 0.0], [-10.196, 11.113, 0.0], [0.399, -1.539, 21.963]], "atoms": ["Si -3.179 10.253 0.837", "Si -5.727 6.563 0.839", "Si -5.729 12.132 0.841", "Si -3.167 4.694 0.846", "Si -8.278 10.277 0.852", "Si -0.616 6.553 0.854", "Si 1.929 4.716 0.857", "Si -0.613 1.011 0.858", "Ni -4.860 8.753 0.871", "Ni -2.302 8.061 0.871", "Ni -7.407 8.077 0.875", "Ni 0.250 8.745 0.877", "Ni -4.856 14.324 0.879", "Ni -2.297 2.510 0.883", "Ni -7.404 13.639 0.884", "Ni 0.250 3.205 0.887", "Si -3.911 7.459 2.503", "Ni -2.227 11.527 2.507", "Ni -4.774 10.861 2.510", "Ni -4.770 5.283 2.512", "Si -1.359 9.337 2.514", "Si -6.463 9.363 2.514", "Si -3.910 13.043 2.517", "Ni -2.216 5.961 2.520", "Si 1.203 7.472 2.530", "Ni -7.318 11.547 2.530", "Si -6.453 14.913 2.535", "Si -1.344 3.780 2.540", "Ni 0.338 5.290 2.542", "Ni 2.893 5.978 2.542", "Ni -9.863 10.870 2.543", "Si 1.197 1.943 2.549", "Si -3.190 10.236 4.150", "Ni -4.867 8.742 4.153", "Ni -2.326 8.050 4.156", "Ni -7.413 8.084 4.157", "Si -5.736 6.556 4.164", "Ni 0.238 8.742 4.173", "Ni -4.852 14.331 4.176", "Si -5.714 12.143 4.181", "Si -3.172 4.690 4.182", "Si -0.630 6.556 4.191", "Ni -2.299 2.514 4.203", "Si -8.269 10.287 4.207", "Ni -7.397 13.653 4.212", "Si 1.943 4.719 4.221", "Ni 0.252 3.202 4.223", "Si -0.615 1.014 4.225", "Ni -2.259 11.511 5.776", "Si -6.427 9.375 5.807", "Ni -4.788 5.261 5.816", "Si -1.391 9.314 5.827", "Ni -4.764 10.867 5.834", "Ni -2.246 5.960 5.838", "Si -3.946 7.461 5.841", "Ni 0.330 5.286 5.843", "Ni -7.293 11.568 5.858", "Si -3.905 13.073 5.860", "Si 1.210 7.501 5.863", "Ni -9.859 10.879 5.883", "Ni 2.879 5.993 5.900", "Si -1.371 3.783 5.903", "Si 3.787 3.786 5.904", "Si 1.218 1.958 5.914", "Ni -7.394 8.136 7.396", "Si -5.877 6.470 7.418", "Si -3.188 10.194 7.451", "Ni 0.206 8.770 7.455", "Ni -2.375 8.034 7.461", "Si -0.628 6.576 7.469", "Si -8.227 10.274 7.525", "Si -5.664 12.133 7.533", "Ni -4.800 14.328 7.545", "Si 1.910 4.704 7.555", "Ni -4.882 8.678 7.557", "Si -0.645 1.048 7.571", "Ni 2.841 2.543 7.577", "Ni 0.242 3.194 7.579", "Ni -2.340 2.602 7.609", "Si -3.238 4.798 7.609", "Ni -5.051 5.184 9.036", "Ni 0.351 5.329 9.055", "Ni 2.842 6.060 9.056", "Ni 0.409 -0.236 9.061", "Ni -7.253 11.515 9.096", "Ni -4.597 10.900 9.107", "Ni -2.125 6.166 9.138", "Si -1.400 3.971 9.158", "Si -4.035 7.257 9.166", "Si 1.223 1.856 9.174", "Si 3.697 4.025 9.188", "Si 1.074 7.468 9.220", "Si -6.417 9.469 9.222", "Si -3.475 12.986 9.286", "Si -1.140 8.522 9.410", "Ni -6.307 7.275 9.524", "Ni -5.614 13.197 9.608", "Si -2.230 10.759 9.610", "C 3.557 3.295 12.693", "C 2.829 5.675 12.694", "C 3.883 4.704 12.694", "C 2.183 2.852 12.695", "C -5.584 13.436 12.695", "C 0.160 -0.411 12.695", "C 0.484 0.999 12.696", "C 1.130 3.823 12.698", "C -0.569 1.970 12.698", "C 1.858 1.441 12.700", "C -1.943 1.528 12.700", "C 1.455 5.233 12.701", "C -0.244 3.380 12.706", "C -7.284 11.583 12.709", "C -8.982 9.731 12.710", "C -5.909 12.024 12.713", "C 2.101 8.056 12.722", "C -4.208 13.879 12.722", "C 0.402 6.204 12.724", "C -1.297 4.352 12.724", "C -7.608 10.173 12.724", "C -2.671 3.910 12.731", "C -0.972 5.761 12.736", "C 0.727 7.614 12.738", "C -4.855 11.054 12.748", "C -6.554 9.203 12.752", "C -3.724 4.881 12.752", "C -2.025 6.732 12.757", "C -3.156 12.907 12.759", "C -5.180 9.644 12.760", "C -0.326 8.585 12.764", "C -3.399 6.291 12.764", "C 0.000 9.995 12.767", "C -6.879 7.792 12.768", "C -1.700 8.143 12.773", "C -3.482 11.498 12.773", "C -4.127 8.672 12.775", "C -4.451 7.262 12.777", "C -5.825 6.820 12.781", "C -2.428 10.525 12.784", "C -2.754 9.113 12.784", "C -1.053 10.967 12.787", "C -0.919 0.656 16.063", "C 1.834 1.535 16.065", "C -8.687 11.239 16.065", "C -0.594 2.065 16.065", "C 0.135 -0.316 16.065", "C 1.106 3.917 16.067", "C 1.752 6.742 16.068", "C -6.988 13.090 16.068", "C 0.781 2.507 16.068", "C -1.647 3.036 16.068", "C -3.021 2.595 16.069", "C 3.533 3.387 16.069", "C 2.805 5.770 16.070", "C 2.480 4.359 16.070", "C -5.289 14.943 16.072", "C 0.053 4.889 16.073", "C 0.378 6.300 16.075", "C -1.322 4.446 16.077", "C -7.634 10.268 16.077", "C -5.935 12.120 16.080", "C -4.235 13.972 16.084", "C 1.024 9.122 16.084", "C -6.260 10.710 16.086", "C -7.959 8.858 16.090", "C -2.375 5.417 16.093", "C -3.749 4.976 16.093", "C -0.675 7.270 16.094", "C -0.350 8.680 16.095", "C -4.560 12.562 16.097", "C -4.802 5.947 16.101", "C -2.049 6.828 16.102", "C -6.905 7.886 16.104", "C -3.103 7.799 16.105", "C -1.078 11.061 16.106", "C -1.403 9.651 16.106", "C -5.206 9.739 16.106", "C -2.778 9.209 16.110", "C -4.477 7.357 16.110", "C -3.506 11.590 16.111", "C -3.831 10.181 16.111", "C -5.531 8.328 16.111", "C -2.132 12.033 16.112", "Si -0.189 -0.457 19.531", "Si -7.851 8.660 19.534", "Si 2.358 3.109 19.535", "Si -5.306 10.656 19.540", "Si -0.199 5.089 19.543", "Si -2.741 3.088 19.543", "Si -5.304 5.098 19.546", "Si -2.754 8.647 19.548", "Ni 0.627 1.664 19.604", "Ni -4.481 12.772 19.607", "Ni 3.173 6.527 19.611", "Ni -1.927 6.532 19.612", "Ni -1.935 12.096 19.614", "Ni -7.029 12.102 19.615", "Ni -4.482 7.213 19.619", "Ni 0.625 7.204 19.621", "Si -6.045 7.806 21.146", "Si -3.485 5.943 21.146", "Si -0.936 7.795 21.147", "Si -0.928 2.231 21.148", "Si -3.491 11.514 21.149", "Si -6.035 13.361 21.150", "Si 1.618 5.943 21.152", "Si 1.609 0.406 21.153", "Ni -4.380 9.328 21.154", "Ni -4.371 3.760 21.155", "Ni -6.927 9.990 21.156", "Ni -1.830 9.982 21.157", "Ni -9.470 9.332 21.157", "Ni 0.731 3.762 21.158", "Ni -1.821 4.418 21.162", "Ni 3.284 4.428 21.163"]}, "notes_on_the_results": {"doubts": ["The searches didn't all end on one form, so a lower one may have been missed."]}, "run_times": ["search for the interface's forms with the learned potentials PET-MAD-XS and PET-MAD, 3 runs (164 atoms): 1,559 to 3,007 s each on 16 vCPUs (AMD EPYC, Intel Xeon).", "r²SCAN+rVV10 relaxation of a bulk crystal, in our DFT code, 2 runs (4 to 8 atoms): 10 to 43 s each on 8 vCPUs (AMD EPYC).", "r²SCAN+rVV10 relaxation, in our DFT code, 35 runs (160 to 214 atoms): 11 to 52 s each on one H200.", "anneals by molecular dynamics, and relaxations with a learned potential, and not DFT, 6 runs (162 to 172 atoms): 337 to 491 s each on one shared H100.", "r²SCAN+rVV10 relaxation, in our DFT code, 2 runs (164 to 172 atoms): 16 to 22 s each on one H100.", "r²SCAN+rVV10 single point, in our DFT code (166 atoms): 9 s on one H100.", "r²SCAN+rVV10 single point, in our DFT code, 6 runs (164 to 214 atoms): 10 to 67 s each on one H200.", "search for the second interface's translation with the learned potential PET-MAD (214 atoms): 302 s on 8 vCPUs (AMD EPYC).", "r²SCAN relaxation of a bulk crystal, in our DFT code (8 atoms): 35 s on 8 vCPUs (AMD EPYC).", "r²SCAN single point, in our DFT code, 3 runs (212 to 214 atoms): 39 to 53 s each on one H200.", "rev-vdW-DF2 relaxation of a bulk crystal, in our DFT code (8 atoms): 53 s on 8 vCPUs (AMD EPYC).", "rev-vdW-DF2 single point, in our DFT code, 3 runs (214 atoms): 22 to 34 s each on one H200.", "RPBE+D4 relaxation of a bulk crystal, in our DFT code (8 atoms): 39 s on 8 vCPUs (AMD EPYC).", "RPBE+D4 single point, in our DFT code, 4 runs (212 to 214 atoms): 21 to 28 s each on one H200.", "r²SCAN single point, in our DFT code (214 atoms): 58 s on one H100.", "rev-vdW-DF2 single point, in our DFT code (212 atoms): 34 s on one H100."]}